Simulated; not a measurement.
{"formula": "Fr3Ag2F6", "space_group": "I4/mmm", "property": "altermagnetism and spin splitting", "method": {"name": "r²SCAN", "program": "dft", "known_error": "Its classing of a given order agreed with a second analysis for all 137 antiferromagnets in our tests, so it is as sure as the calculated order and structure."}, "notes": ["These values belong to the calculated collinear order, which may well not be the real one, and another order would have others.", "In the calculated order, spins are opposed in half of the Ag–Ag pairs at 4.41 Å and in all at 4.82 Å. The real crystal's pattern can be another.", "The values leave out spin–orbit coupling.", "The remaining notes are on the crystal's structure and ground state.", "Nearly all the compounds of Fr from which the hull is built are copies of like elements' compounds, so a missing competing phase is likelier than usual.", "Without a U, r²SCAN can turn an insulating oxide or halide with moments into a metal.", "r²SCAN can give a metal moments that are too large, or that the real one lacks, and can choose the wrong order."], "caution": "The crystal's structure or ground state is in some doubt; see the notes after the results.", "values": {"is_altermagnet": false, "largest_spin_moment_within_a_sphere_μB": 0.14}, "structure": {"cell": {"a": 4.41, "c": 24.899}, "sites": [["Fr", "2a", 0, 0, 0], ["Fr", "4e", 0, 0, 0.1861], ["Ag", "4e", 0, 0, 0.4032], ["F", "4e", 0, 0, 0.3087], ["F", "8g", 0, 0.5, 0.0869]], "relaxed_in": "r²SCAN", "starting_structure": "a guess, made by putting other elements into another crystal's structure, with its cell estimated from like compounds, by learned potentials and a fit to DFT's volumes"}, "ground_state": {"method": "r²SCAN", "program": "dft", "energy_above_hull_meV_per_atom": 23, "magnetic_order": "antiferromagnetic", "kind_of_order_is_decided_in_this_method": false}, "notes_on_the_results": {"notes": ["It isn't an altermagnet, since a translation takes one spin's atoms to the other's, which makes the two spins' bands the same at every k-point. None of the orders that were searched is one.", "The remaining notes are on the crystal's structure and ground state.", "The magnetic order is undecided, since the lowest states are too close to rank with confidence."]}}